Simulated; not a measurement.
{"property": "nucleation of a metal on a surface: a small cluster, flat against heaped", "metal": "Ir", "atoms": 6, "substrate": "bare MgO(100)", "series": ["Ir clusters on bare MgO(100), by the number of atoms", "Clusters of 6 atoms on bare MgO(100), by the metal", "Clusters of 6 Ir atoms, by the substrate"], "slab": "The slab was cut from the bulk crystal, with 3 planes, of which the lowest is held. Its back is bare and relaxed. Its cell has 96 atoms.", "method": "Plane-wave PAW DFT, with a dipole correction, a 2×2 k-mesh shifted off Γ and 0.03 eV of Gaussian smearing, from which the energies are extrapolated to none. r²SCAN+rVV10 (cutoff 570 eV) chose the structures. PBEsol (510 eV) and rev-vdW-DF2 (510 eV) relaxed those again wherever they give a value, with no wider search. All are on r²SCAN+rVV10's lattice. HSE06+D3(BJ) (510 eV) gives single points on r²SCAN+rVV10's structures. In the DFT code each final energy had a search for lower electronic states with collinear spins, which doesn't try every magnetic order. There is no spin–orbit, zero-point or thermal term, and no vibrations were calculated. The free atom is in each method's lowest state, which needn't be the real atom's.", "search": "The learned potentials PET-MAD-S v1.6.0 and PET-OMat-S v1.0.0 (with D3) and a third one relaxed 490 random, grown and altered starts, and any that split or came within 4.3 Å of its periodic image was dropped. r²SCAN+rVV10 at 450 eV on a 1×1 k-mesh shifted off Γ began to relax 20 of their low structures, and went on with 6, of which 3 had the full settings. A potential also chose some of the relaxations' steps, but every structure here ends on DFT's own forces (at most 0.06 eV/Å, or 0.08 in the other relaxed methods).", "definitions": "A cluster is heaped if an atom sits on top of others, or stands over 1.2 Å above one and clearly further from the slab, so an upright one counts. Any other is called flat, and can be tilted, puckered or even three-dimensional. Either may be a saddle. One under which a bond of the slab has parted counts apart, as reacted. Reactions, alloying and defects weren't searched for. But for their difference, the energies are of the lower of flat and heaped, and a positive binding is a gain.", "known_errors": "This method missed our own marks against measurements. In r²SCAN+rVV10, dimers' binding on metals had a median error of 47% (0.09 eV; always guessing the measured median gives 34%), too strong in 6 of 14, with the right sign in 10 of 11 changes over 0.1 eV. Lone atoms' binding, nearly all on metals, had a median error of 26% (0.53 eV; always guessing the measured median gives 15%), too strong in 21 of 26, with the right sign in 48 of 62 changes over 0.1 eV. Whether the flat cluster of six is the lower gave the observed wetting in 50 of 59 pairs, and wrongly said 'wets' in 9 and 'does not wet' in 0, while guessing that metals alone are wetted gets 50. No nitride, silica or passivated face was among these. A search of twice the effort from another seed, on 25 random pairs of this sort, ended over 0.1 eV lower for 8 of 129 structures and as much higher for 1 (by at most 1.2 eV, or 11% of that one's binding against free atoms). It found 6 forms that the first hadn't, and missed 3. With a denser mesh (and a metal one layer thicker) or a wider sheet, the binding per atom of 12 clusters of four against free atoms moved by at most 0.09 eV (2%). Heaped less flat moved by at most 0.11 eV (10% of its mean size), but for one case whose new search missed the lowest heap, by 2.0 eV.", "doubts": ["Some of these results are doubtful; see the notes after them."], "energies_eV": {"heaped less flat, for the whole cluster (positive if flat is lower)": {"r²SCAN+rVV10": -2.09, "PBEsol": -2.3, "rev-vdW-DF2": -1.89, "HSE06+D3(BJ)": -2.2}, "binding per atom, against lone adatoms": {"r²SCAN+rVV10": 2.74, "PBEsol": 3.17, "rev-vdW-DF2": 2.88, "HSE06+D3(BJ)": 2.36}, "binding of the last atom, against a lone adatom": {"r²SCAN+rVV10": 3.92, "PBEsol": 4.6, "rev-vdW-DF2": 4.3}, "energy per atom over the bulk metal": {"r²SCAN+rVV10": 2.76, "PBEsol": 2.8, "rev-vdW-DF2": 2.65}, "binding per atom, against free atoms": {"r²SCAN+rVV10": 4.82, "PBEsol": 5.58, "rev-vdW-DF2": 5.06, "HSE06+D3(BJ)": 4.42}, "binding against two clusters, of 4 and 2 atoms": {"r²SCAN+rVV10": 4.89, "PBEsol": 5.55, "rev-vdW-DF2": 4.96, "HSE06+D3(BJ)": 4.51}, "binding against two clusters, of 3 and 3 atoms": {"r²SCAN+rVV10": 4.61, "PBEsol": 5.82, "rev-vdW-DF2": 5.33}}, "agreement_on_the_sign": {"heaped less flat, for the whole cluster (positive if flat is lower)": "all 4 methods agree", "binding per atom, against lone adatoms": "all 4 methods agree"}, "structures_in_r²SCAN+rVV10": {"surface_cell_ang": [[11.87, 0.0], [0.0, 11.87]], "flat": {"shape": "three-dimensional", "raised_atoms": 0, "distances_between_neighbours_ang": [2.33, 2.33, 2.35, 2.36, 2.36, 2.36, 2.38, 3.28, 3.28, 3.3], "each_atom's_nearest_in_the_slab_ang": ["Mg 2.94, O 3.22", "Mg 2.98, O 3.26", "O 2.04", "Mg 2.92, O 3.30", "Mg 2.79, O 3.15", "O 2.05"], "heights_over_the_clean_slab's_highest_atom_but_H_ang": [2.86, 2.9, 2.18, 2.86, 2.71, 2.16], "largest_move_of_a_slab_atom_but_H_ang": 0.28, "bader_charge_e": -0.71, "atoms'_Hirshfeld_moments_muB": [0.0, 0.2, 0.6, -1.0, 0.9, -0.7], "moment_of_the_cell_muB": 0.0, "highest_filled_and_lowest_empty_level_on_the_mesh_from_the_vacuum_eV": [-5.1, -4.57], "binding_within_the_cluster_lifted_off_and_frozen_eV": 22.44, "binding_of_that_frozen_cluster_to_the_slab_eV": 4.37, "distance_to_its_periodic_image_ang": 6.9, "atoms_from_its_middle_ang": ["Ir -0.96 0.69 0.25", "Ir 0.97 -0.69 0.29", "Ir 0.35 2.51 -0.43", "Ir -2.26 -1.26 0.25", "Ir 2.26 1.24 0.10", "Ir -0.37 -2.49 -0.45"], "nearest_slab_atoms_ang": ["O -0.03 3.07 -2.35", "O 0.06 -3.06 -2.37", "Mg -1.56 -1.37 -2.59", "Mg 1.57 1.38 -2.61", "Mg -1.53 1.43 -2.54", "Mg 1.54 -1.43 -2.54", "O 3.04 -0.02 -2.69", "Mg -1.51 -4.49 -2.63", "Mg 1.54 4.50 -2.63", "O 0.01 0.00 -2.75", "O -3.02 0.03 -2.70", "O 2.97 2.99 -2.63"]}, "heaped": {"shape": "three-dimensional", "raised_atoms": 2, "distances_between_neighbours_ang": [2.35, 2.41, 2.41, 2.41, 2.42, 2.42, 2.46, 2.46, 2.48], "each_atom's_nearest_in_the_slab_ang": ["O 2.18", "O 2.16", "Mg 4.42", "Mg 4.41", "O 2.17", "O 2.19"], "heights_over_the_clean_slab's_highest_atom_but_H_ang": [2.09, 2.1, 4.16, 4.18, 2.11, 2.1], "largest_move_of_a_slab_atom_but_H_ang": 0.12, "bader_charge_e": -0.78, "atoms'_Hirshfeld_moments_muB": [-0.4, 0.2, -0.7, -0.7, 1.0, 0.4], "moment_of_the_cell_muB": 0.0, "highest_filled_and_lowest_empty_level_on_the_mesh_from_the_vacuum_eV": [-4.35, -3.85], "binding_within_the_cluster_lifted_off_and_frozen_eV": 23.63, "binding_of_that_frozen_cluster_to_the_slab_eV": 5.28, "distance_to_its_periodic_image_ang": 9.4, "atoms_from_its_middle_ang": ["Ir -1.23 1.22 -0.70", "Ir 1.23 1.20 -0.70", "Ir -0.01 1.19 1.37", "Ir 0.00 -1.16 1.39", "Ir 1.24 -1.22 -0.68", "Ir -1.23 -1.24 -0.69"], "nearest_slab_atoms_ang": ["O 1.56 1.46 -2.82", "O 1.57 -1.54 -2.80", "O -1.53 1.45 -2.85", "O -1.53 -1.54 -2.83", "Mg 0.00 -0.03 -2.88", "Mg 0.01 3.01 -2.79", "Mg -3.05 -0.04 -2.79", "Mg 3.09 -0.04 -2.79", "Mg 0.01 -3.08 -2.78", "Mg -2.98 2.95 -2.77", "Mg 3.03 2.96 -2.79", "Mg -2.99 -3.04 -2.80", "Mg 3.03 -3.04 -2.81"]}}, "states_in_HSE06+D3(BJ)": {"flat": {"moment_of_the_cell_muB": 0.0, "highest_filled_and_lowest_empty_level_on_the_mesh_from_the_vacuum_eV": [-5.46, -4.08]}, "heaped": {"moment_of_the_cell_muB": 0.0, "highest_filled_and_lowest_empty_level_on_the_mesh_from_the_vacuum_eV": [-4.56, -3.41]}, "clean slab": {"band_edges_from_the_vacuum_on_a_2x2_mesh_through_Gamma_eV": [-6.11, -1.22]}, "D3's_part_of_heaped_less_flat_which_can_jump_with_coordination_eV": 0.07}, "lone_adatom": {"binding_against_the_free_atom_eV": {"r²SCAN+rVV10": 2.08, "PBEsol": 2.41, "rev-vdW-DF2": 2.18, "HSE06+D3(BJ)": 2.06}, "in_r²SCAN+rVV10": {"each_atom's_nearest_in_the_slab_ang": ["O 1.98"], "heights_over_the_clean_slab's_highest_atom_but_H_ang": [1.96], "largest_move_of_a_slab_atom_but_H_ang": 0.08, "bader_charge_e": -0.35, "atoms'_Hirshfeld_moments_muB": [1.0], "moment_of_the_cell_muB": 1.0, "highest_filled_and_lowest_empty_level_on_the_mesh_from_the_vacuum_eV": [-4.47, -3.38]}}, "free_atom's_unpaired_electrons": {"r²SCAN+rVV10": 3.0, "PBEsol": 3.0, "rev-vdW-DF2": 3.0, "HSE06+D3(BJ)": 3.0}, "bulk_metal_cohesive_energy_eV": {"r²SCAN+rVV10": 7.58, "PBEsol": 8.38, "rev-vdW-DF2": 7.71}, "clean_slab_in_r²SCAN+rVV10": {"band_edges_from_the_vacuum_on_a_2x2_mesh_through_Gamma_eV": [-5.46, -1.36]}, "other_runs": "Those of the lone adatom, the clean slab and the other references are in this pair's record of two atoms, and each smaller cluster's in its own.", "notes_on_the_results": {"doubts": ["With 5 Ir a learned potential gave a lower structure that came too near its periodic image, such as an endless chain, so a larger cell may hold a lower and longer shape.", "The program questioned the state or energy of the flat cluster of 5 in r²SCAN+rVV10 (unconfirmed_state), the heaped cluster of 5 in PBEsol (saddle_point), the flat cluster in HSE06+D3(BJ) (unconfirmed_state) and the heaped cluster in r²SCAN+rVV10 (unconfirmed_state)."]}, "run_times": ["relaxations with a learned potential, and not DFT, 5 runs (102 atoms): 1 to 27 s each on one shared H100.", "search for a cluster's structures on the learned potential PET-MAD-S v1.6.0 (102 atoms): 534 s on 8 vCPUs (AMD EPYC).", "search for a cluster's structures on the learned potential PET-OMat-S v1.0.0 (102 atoms): 420 s on 8 vCPUs (AMD EPYC).", "r²SCAN+rVV10 points of a first look at a cluster, in the DFT code, 9 runs (102 atoms): 195 to 1,010 s each on 8 vCPUs (AMD EPYC, Intel Xeon).", "r²SCAN+rVV10 points of a first look at a cluster (first steps chosen on PET-MAD-S v1.6.0, corrected to them), in the DFT code, 5 runs (102 atoms): 279 to 964 s each on 8 vCPUs (AMD EPYC, Intel Xeon).", "r²SCAN+rVV10 points of a first look at a cluster (first steps chosen on PET-OMat-S v1.0.0, corrected to them), in the DFT code, 6 runs (102 atoms): 219 to 659 s each on 8 vCPUs (AMD EPYC, Intel Xeon).", "r²SCAN+rVV10 points that relax a cluster, in the DFT code, 4 runs (102 atoms): 136 to 372 s each on 8 vCPUs (AMD EPYC, Intel Xeon).", "r²SCAN+rVV10 points that relax a cluster (first steps chosen on PET-MAD-S v1.6.0, corrected to them), in the DFT code (102 atoms): 228 s on 8 vCPUs (AMD EPYC).", "r²SCAN+rVV10 points that relax a cluster (first steps chosen on PET-OMat-S v1.0.0, corrected to them), in the DFT code (102 atoms): 2,178 s on 8 vCPUs (Intel Xeon).", "r²SCAN+rVV10 points that relax a cluster, with the search for lower states, in the DFT code (102 atoms): 3,603 s on 16 vCPUs (AMD EPYC).", "r²SCAN+rVV10 points that relax a cluster, with the search for lower states (first steps chosen on PET-MAD-S v1.6.0, corrected to them), in the DFT code (102 atoms): 1,249 s on 16 vCPUs (Intel Xeon).", "r²SCAN+rVV10 points that relax a cluster, with the search for lower states (first steps chosen on PET-OMat-S v1.0.0, corrected to them), in the DFT code (102 atoms): 3,649 s on 16 vCPUs (Intel Xeon).", "PBEsol points that relax a cluster, with the search for lower states, in the DFT code (102 atoms): 486 s on 16 vCPUs (AMD EPYC).", "rev-vdW-DF2 points that relax a cluster, with the search for lower states, in the DFT code (102 atoms): 460 s on 16 vCPUs (AMD EPYC).", "HSE06+D3(BJ) single point of a cluster on its slab, with the search for lower states, in the DFT code, 2 runs (102 atoms): 100 to 264 s each on one H200.", "r²SCAN+rVV10 single points of a cluster lifted off its slab, with the search for lower states, in the DFT code, 2 runs (6 atoms): 401 to 636 s each on 8 vCPUs (AMD EPYC, Intel Xeon).", "PBEsol points that relax a cluster, with the search for lower states (first steps chosen on PET-OMat-S v1.0.0, corrected to them), in the DFT code (102 atoms): 969 s on 16 vCPUs (Intel Xeon).", "rev-vdW-DF2 points that relax a cluster, with the search for lower states (first steps chosen on PET-OMat-S v1.0.0, corrected to them), in the DFT code (102 atoms): 779 s on 16 vCPUs (AMD EPYC)."]}